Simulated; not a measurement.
{"material": "P4₂/mnm MoO₂(100) on R-3c Cr₂O₃(01-12)", "family": "metals on semiconductors and insulators", "design": {"substrate": "Cr2O3", "film": "MoO2 P4_2/mnm", "fit": 1}, "method": "One abrupt interface between two stoichiometric slabs in vacuum, at 0 K, with the film strained to the substrate. Indices are on the axes of each space group's standard setting. Each crystal was relaxed beforehand in r²SCAN+rVV10 in VASP. The learned potential PET-MAD ranked its faces and endings, and with D3 chose the arrangement, and but for magnetic metals and some other magnets set the film's thinning and inner displacements and each slab's far face, which DFT holds as they are. r²SCAN+rVV10 in our DFT code (PAW, 480 eV, dipole correction) relaxed up to 6 Å on each side of the interface, and the same atoms of each slab alone, for up to three pairs of endings. The values are those of the pair with the highest work of separation less the cost of its two cuts, which is the potential's less what the bare slabs gain in DFT. Band edges are those of the unstrained bulk crystals in HSE06, plus any spin–orbit shift from r²SCAN in VASP, lined up by the atoms' potentials in each slab's middle, and followed to the interface along any field there.", "check_against_measurements": {"summary": "The barriers were compared with published measurements on 249 pairs, whatever face was measured and with a pair's two barriers related by its measured gap, and were 0.45 eV off for electrons and 0.53 for holes (root mean square), with the largest misses on wide gaps. Their differences between two substrates under one metal beat predicting none, though for electrons only narrowly without the gaps of over 5 eV, but those between two metals on one substrate didn't: they were 0.44 eV off against 0.38, though 70% of those measured at 0.2 eV or more had the right sign. The works were compared with those of 62 pairs, mostly from liquid drops on ceramics or glass and then raised by 28% (the median by which the solid metals' calculated surface energies exceed their liquids' measured surface tensions), and were 0.76 J/m² too high on average, most of all on nitrides, SiC and diamond, and their differences were worse than predicting none (1.04 against 0.54 J/m²). The dipole is unchecked. Where two metals' barriers were calculated to differ by 0.65 eV or more, the measured difference was typically a third of that, so a ranking of metals is the calculation's, and may not hold in real contacts. The 25 electron barriers that were calculated at 0.6 eV or less, with 1.5 eV or more for holes, were 0.5 eV too low on average. About a fifth of the library was added after this comparison: most of its magnets, ordered alloys and semimetals, every crystal of over 24 atoms, and those with Pr, Nd or a noble gas. Eleven electron barriers with those metals, seven of them Cr's, were then 0.77 eV off, or 0.43 without Cr on BN, which was 2.2 eV too low. Three more were stopped unfinished.", "properties": {"electron barrier": {"bar": "missed, with an error in a change of substrate of 0.63 eV, against a bar of 0.40 and 1.31 for predicting no change", "least_change_taken_as_resolved": "0.65 eV"}, "hole barrier": {"bar": "missed, with an error in a change of substrate of 0.80 eV, against a bar of 0.40 and 1.71 for predicting no change", "least_change_taken_as_resolved": "0.8 eV"}}, "failed": {"a barrier's change between two metals on one substrate": "an error of 0.44 eV, against a bar of 0.40 and 0.38 for predicting no change", "work of separation": "an error in a change of 1.04 J/m², against a bar of 0.45 and 0.54 for predicting no change"}}, "known_limit": "Against measurements of liquid metals on crystals with a gap, this method's works of separation did worse than predicting no change. They are those of ideal, clean faces, and can be many times the measured ones, above all on diamond, SiC and nitrides. Our DFT code often warns that a k-mesh, which is shifted off Γ, lacks the crystal's symmetry. For 107 bulk crystals with that warning, the HSE06 gaps were within 0.1 eV of VASP's. Its effect on the slabs is untested.", "warnings": ["HSE06 can miss a magnet's gap by over 1 eV. It makes those of iron(III)'s and chromium(III)'s oxides too wide, and those of manganese(II)'s compounds too narrow.", "MoO₂ is taken to have no magnetic order, and so has no spin here, whether or not r²SCAN would give it a moment.", "Nothing tests how far the two crystals would react in time, or whether this interface could be grown. Other faces, endings or oxygen contents can give very different values."], "substrate": {"formula": "Cr2O3", "space_group": "R-3c", "lattice_lengths_A": [4.943, 4.943, 13.626], "face": "(01-12)", "cells_in_the_ending": 1, "outer_planes_before_relaxing": "O₂, Cr₂ at 0.4 Å, O₂ at 1.1 Å, Cr₂ at 1.8 Å", "on_the_relaxed_bare_face": "each element's outermost atom lies at a depth of 0.0 Å for O and 0.5 Å for Cr", "space_group_note": "The group is that without the spins. The cell was relaxed in a magnetic order of lower symmetry.", "hse06_gap_eV": 4.54, "r2scan_rvv10_gap_without_spin_orbit_coupling_eV": 2.59, "spin_orbit_coupling_included": false, "bare_ionisation_energy_eV": 6.88, "bare_electron_affinity_eV": 2.33}, "film": {"formula": "MoO2", "space_group": "P4_2/mnm", "lattice_lengths_A": [4.912, 4.912, 2.706], "face": "(100)", "cells_in_the_ending": 1, "outer_planes_before_relaxing": "O, Mo at 1.1 Å, O at 2.1 Å, O at 2.5 Å", "on_the_relaxed_bare_face": "each element's outermost atom lies at a depth of 0.0 Å for O and 1.3 Å for Mo", "note": "The lattice lengths are the unstrained crystal's, and the bare levels the strained film's.", "bare_work_function_eV": 6.31}, "fit": "2 cells of MoO₂(100) on 1 of Cr₂O₃(01-12), with [010] along [2-1-10], in 26.5 Å² and 80 atoms; the film is strained by +0.6% and −0.9% in the plane and −0.2% along its normal", "values": {"electron_barrier_eV": 1.72, "hole_barrier_eV": 2.82, "work_of_separation_J_per_m2": 2.43, "shortest_distance_across_A": 1.89, "interface_dipole_eV": 2.26}, "standard_errors": {}, "definitions": {"electron_barrier_eV": "The substrate's conduction edge less the Fermi level.", "hole_barrier_eV": "The Fermi level less the substrate's valence edge.", "work_of_separation_J_per_m2": "The energy to part the interface into two relaxed slabs, with the film still strained.", "shortest_distance_across_A": "The shortest distance between an atom of the substrate and one of the film.", "interface_dipole_eV": "How far joining raises the film's levels against the substrate's, from where a common vacuum level puts them."}, "search": ["the learned potential PET-MAD, with D3's dispersion, relaxed 32 placings, and has a work of separation of 2.17 J/m² for this one", "Cr₂O₃ ends, before relaxing and in one cell of its face, in O₂, Cr₂ at 0.4 Å, O₂ at 1.1 Å, Cr₂ at 1.8 Å", "MoO₂ ends, before relaxing and in one cell of its face, in O, Mo at 1.1 Å, O at 2.1 Å, O at 2.5 Å", "the potential has no spin, and was given Ga in place of Cr"], "other_endings": [], "bonding": "shortest distance across 1.89 Å (O–Cr, the film's atom first); contacts within 1.17 times their covalent radii and 0.7 Å of both atoms' shortest: O–Cr 7.5 per nm² at 1.89–1.93 Å, Mo–O 7.5 per nm² at 2.13 Å", "magnetism": ["bulk Cr₂O₃ is antiferromagnetic, with 2.8 µB on Cr, which came lowest from 10 collinear starts in VASP's r²SCAN before it was relaxed, by 23 meV for each magnetic atom; longer and non-collinear orders weren't tried, and the real crystal's may differ", "in our DFT code's spheres, which differ from VASP's, its magnetic atoms nearest the interface have 2.2 to 2.3 µB on Cr, against 2.3 µB on Cr at the bare face; inside the slab they have 2.3 to 2.4 µB on Cr", "Cr₂O₃'s cells are counted as magnetic ones, and its slab's moments needn't cancel", "with spins started as in the bulk, the joined cell has 0.0 µB, and its parts 0.0"], "moments_of_the_structures_atoms_bohr_magnetons": [-0.02, -0.02, -2.3, -2.3, -0.02, -0.02, 2.3, 2.3, 0.01, 0.01, -0.0, -0.0, -2.29, -2.29, 0.0, 0.0, 2.35, 2.35, 0.0, 0.0, -0.0, -0.0, -2.34, -2.34, 0.0, 0.0, 2.34, 2.34, 0.0, 0.0, 0.0, -0.0, -2.33, -2.34, -0.0, -0.0, 2.32, 2.34, 0.0, 0.0, -0.0, 0.01, -2.31, -2.3, -0.01, -0.02, 2.3, 2.21, 0.02, 0.04, -0.0, 0.0, -0.01, -0.0, 0.53, -0.01, -0.01, 0.5, -0.01, -0.0, 0.11, -0.0, 0.0, 0.05, -0.02, 0.0, 0.0, 0.01, 0.0, -0.52, 0.01, 0.01, -0.42, 0.01, 0.01, -0.12, 0.02, 0.0, -0.06, 0.03], "structure": {"cell_A": [[4.943, 0.0, 0.0], [0.0, 5.364, 0.0], [0.0, 0.0, 43.2]], "symbols": "O O Cr Cr O O Cr Cr O O O O Cr Cr O O Cr Cr O O O O Cr Cr O O Cr Cr O O O O Cr Cr O O Cr Cr O O O O Cr Cr O O Cr Cr O O O Mo O O Mo O O Mo O O Mo O O Mo O O Mo O O Mo O O Mo O O Mo O O Mo O", "substrate_atoms": 50, "positions_from_the_learned_potential_A": [[1.73, 1.16, 6.6], [0.75, 3.84, 6.6], [0.16, 0.25, 7.02], [2.32, 2.94, 7.02], [3.98, 1.76, 7.58], [3.43, 4.44, 7.58], [2.51, 0.57, 8.39], [4.91, 3.26, 8.39], [0.77, 5.18, 8.84], [1.7, 2.5, 8.84], [4.18, 3.41, 10.17], [3.24, 0.73, 10.17], [2.47, 2.64, 10.57], [0.0, 5.32, 10.57], [1.52, 4.1, 11.33], [0.95, 1.42, 11.33], [4.94, 2.98, 12.03], [2.47, 0.3, 12.03], [3.23, 2.12, 12.44], [4.18, 4.8, 12.44], [1.71, 0.31, 13.84], [0.76, 2.99, 13.84], [4.94, 4.81, 14.25], [2.47, 2.13, 14.25], [3.99, 1.01, 14.95], [3.42, 3.69, 14.95], [2.47, 5.26, 15.66], [4.94, 2.57, 15.66], [0.76, 4.39, 16.07], [1.71, 1.71, 16.07], [4.18, 2.59, 17.46], [3.23, 5.27, 17.46], [2.47, 1.73, 17.87], [4.94, 4.41, 17.87], [1.5, 3.22, 18.67], [0.97, 0.54, 18.66], [0.03, 2.06, 19.35], [2.43, 4.73, 19.38], [3.27, 1.27, 19.71], [4.16, 3.95, 19.71], [1.66, 4.9, 21.22], [0.83, 2.19, 21.21], [4.86, 4.23, 21.42], [2.56, 1.49, 21.42], [3.87, 0.31, 22.25], [3.54, 3.0, 22.24], [2.52, 4.39, 23.27], [0.07, 1.74, 22.98], [1.15, 3.17, 23.79], [1.3, 0.43, 23.81], [0.4, 4.47, 36.6], [0.24, 3.13, 35.24], [4.03, 4.47, 34.37], [1.63, 3.13, 34.02], [2.68, 4.47, 32.83], [3.76, 3.13, 31.81], [1.28, 4.47, 31.53], [0.23, 3.13, 30.42], [4.07, 4.48, 29.4], [1.65, 3.12, 28.98], [2.72, 4.59, 28.01], [3.79, 3.14, 27.03], [1.42, 4.45, 26.52], [0.16, 3.24, 25.58], [3.82, 4.44, 24.67], [0.4, 1.79, 36.6], [0.24, 0.45, 35.24], [4.03, 1.79, 34.37], [1.63, 0.45, 34.02], [2.68, 1.79, 32.83], [3.76, 0.45, 31.81], [1.28, 1.79, 31.53], [0.23, 0.45, 30.42], [4.06, 1.78, 29.37], [1.56, 0.45, 29.04], [2.7, 1.67, 27.96], [3.89, 0.44, 26.96], [1.3, 1.76, 26.46], [0.22, 0.28, 25.5], [4.12, 1.76, 24.65]], "relaxed_positions_A": [[1.73, 1.16, 6.6], [0.75, 3.84, 6.6], [0.16, 0.25, 7.02], [2.32, 2.94, 7.02], [3.98, 1.76, 7.58], [3.43, 4.44, 7.58], [2.51, 0.57, 8.39], [4.91, 3.26, 8.39], [0.77, 5.18, 8.84], [1.7, 2.5, 8.84], [4.18, 3.41, 10.17], [3.24, 0.73, 10.17], [2.47, 2.64, 10.57], [0.0, 5.32, 10.57], [1.52, 4.1, 11.33], [0.95, 1.42, 11.33], [4.94, 2.98, 12.03], [2.47, 0.3, 12.03], [3.23, 2.12, 12.44], [4.18, 4.8, 12.44], [1.71, 0.31, 13.84], [0.76, 2.99, 13.84], [4.94, 4.81, 14.25], [2.47, 2.13, 14.25], [3.99, 1.01, 14.95], [3.42, 3.69, 14.95], [2.47, 5.26, 15.66], [4.94, 2.57, 15.66], [0.76, 4.39, 16.07], [1.71, 1.71, 16.07], [4.18, 2.59, 17.46], [3.23, 5.27, 17.46], [2.47, 1.73, 17.87], [4.94, 4.41, 17.87], [1.52, 3.29, 18.56], [0.96, 0.6, 18.57], [0.01, 2.17, 19.26], [2.48, 4.85, 19.29], [3.23, 1.3, 19.69], [4.2, 3.99, 19.69], [1.72, 4.86, 21.09], [0.81, 2.19, 21.01], [4.99, 3.98, 21.49], [2.47, 1.31, 21.47], [3.98, 0.2, 22.09], [3.46, 2.89, 22.1], [2.57, 4.44, 22.94], [0.0, 1.74, 22.76], [0.94, 3.38, 23.34], [1.44, 0.62, 23.51], [0.4, 4.57, 36.33], [0.24, 3.23, 34.98], [4.03, 4.57, 34.1], [1.63, 3.23, 33.75], [2.68, 4.57, 32.56], [3.76, 3.23, 31.54], [1.28, 4.57, 31.26], [0.23, 3.23, 30.15], [4.06, 4.59, 29.15], [1.65, 3.22, 28.7], [2.72, 4.69, 27.72], [3.82, 3.24, 26.8], [1.44, 4.55, 26.26], [0.15, 3.35, 25.32], [3.76, 4.51, 24.44], [0.4, 1.89, 36.33], [0.24, 0.55, 34.98], [4.03, 1.89, 34.1], [1.63, 0.55, 33.75], [2.68, 1.89, 32.56], [3.76, 0.55, 31.54], [1.28, 1.89, 31.26], [0.23, 0.55, 30.15], [4.06, 1.87, 29.12], [1.56, 0.56, 28.77], [2.7, 1.76, 27.67], [3.93, 0.53, 26.71], [1.33, 1.86, 26.16], [0.22, 0.37, 25.24], [4.09, 1.83, 24.44]], "largest_force_eV_per_A": 0.042}, "run_times": ["structure search with the learned potential PET-MAD and D3 (80 atoms): 200 s on 16 vCPUs (AMD EPYC).", "r²SCAN+rVV10 potentials and edges of a bulk crystal in our DFT code (10 atoms): 21 s on 16 vCPUs (AMD EPYC).", "HSE06 band edges of a bulk crystal in our DFT code (10 atoms): 43 s on 16 vCPUs (Intel Xeon).", "r²SCAN+rVV10 relaxation of a slab in our DFT code, 3 runs (30 to 80 atoms): 54 to 1,713 s each on 16 vCPUs (AMD EPYC).", "r²SCAN+rVV10 single point of a slab in our DFT code, 3 runs (30 to 80 atoms): 22 to 492 s each on 16 vCPUs (AMD EPYC)."]}